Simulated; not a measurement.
{"formula": "FrReF6", "space_group": "R-3m", "property": "orbital make-up of the electronic states", "method": {"name": "r²SCAN, with Löwdin's projections of the states", "program": "our DFT code", "known_error": "In our tests on 61 crystals, our DFT code and VASP agreed within 0.05 eV on a centre and 1 point on a share nine times in ten, but another choice of orbitals often changes a share by 10 to 60% of itself, and typically moves a centre by 0.1 eV, or by 0.3 for an early metal's d and 0.7 for a metal's p."}, "notes": ["Our DFT code projects the states on free atoms' orbitals, made orthogonal by Löwdin's method, and our own script averages over energy, so counts and shares are approximate.", "A shell's centre is the mean energy of the middle 80% of its filled states, over all its element's atoms, and its marks are the means around their 10% and 90% points. Its count includes its share of the bonds, so a formally empty shell has one too.", "What a shell has below the lowest energy that is counted, as in the 2s bands of N, O and F, is left out, so its count can be short.", "Energies are from the valence-band top, and states are counted down to −12 eV. A shell may have gaps between its marks, so its centre is a mean and needn't be a level. Weight in a distant band can pull a mark far out, and the centre too.", "The shares of the highest filled and the lowest empty state are means over any states that are degenerate with them. Those within 0.3 eV can differ, since a flatter band nearby can outweigh that state.", "The rest of the states lies in shells that aren't named, such as most elements' outer s, or in no orbital, as between the atoms. Most metals' empty p shells aren't projected on, so their neighbours' counts and shares take in part of that weight.", "These states are calculated without spin–orbit coupling, which would split Re 5d.", "The remaining notes are on the crystal's structure and ground state.", "Nearly all the compounds of Fr from which the hull is built are copies of like elements' compounds, so a missing competing phase is likelier than usual.", "The magnetic orders were compared without spin–orbit coupling, which is strong on Re, and can change which is lowest.", "r²SCAN can choose the wrong magnetic order, or give one to a crystal that really has none."], "caution": "The crystal's structure or ground state is in some doubt; see the notes after the results.", "structure": {"cell": {"a": 8.148, "c": 8.246}, "sites": [["Fr", "3a", 0, 0, 0], ["Re", "3b", 0, 0, 0.5], ["F", "18h", 0.108, 0.892, 0.6362]], "relaxed_in": "r²SCAN", "starting_structure": "a guess, made by putting other elements into another crystal's structure, with its cell estimated from like compounds, by learned potentials and a fit to DFT's volumes"}, "values": {"filled_shells": {"Re 5d": {"electrons_per_atom": 4.0, "centre_eV": -5.06, "lower_mark_eV": -7.7, "upper_mark_eV": 0.0}, "F 2p": {"electrons_per_atom": 5.5, "centre_eV": -5.14, "lower_mark_eV": -7.3, "upper_mark_eV": -3.9}}, "shares_within_0.3_eV_of_the_valence_band_top_percent": {"Re 5d": 62, "F 2p": 35, "the rest": 3}, "shares_within_0.3_eV_of_the_conduction_band_bottom_percent": {"Re 5d": 65, "F 2p": 32, "the rest": 3}, "shares_of_the_highest_filled_state_percent": {"Re 5d": 63, "F 2p": 36, "the rest": 1}, "shares_of_the_lowest_empty_state_percent": {"Re 5d": 65, "F 2p": 31, "the rest": 4}, "other_spins_edge_below_the_valence_band_top_eV": 3.62, "other_spins_edge_above_the_conduction_band_bottom_eV": 0.82, "top_and_bottom_have_opposite_spins": false}, "ground_state": {"method": "r²SCAN", "program": "our DFT code", "energy_above_hull_meV_per_atom": 0, "magnetic_order": "ferromagnetic", "kind_of_order_is_decided_in_this_method": false}, "notes_on_the_results": {"notes": ["The remaining notes are on the crystal's structure and ground state.", "The magnetic order is undecided, since the lowest states are too close to rank with confidence.", "The gap depends on the order: in r²SCAN and on the same k-points, another state, with opposed spins and no net moment, has a gap that is 0.09 eV wider.", "A distortion to a lower symmetry strains the crystal by up to 2.0% and shifts atoms by up to 0.02 Å, which is averaged out in the structure that is given.", "Without a U, the gap in r²SCAN of a compound with moments on an open d shell can be several times too narrow."]}, "run_times": {"this_property": ["Our DFT code, r²SCAN single point with density of states (8 atoms, 6×6×6 k-mesh, 1,210-point k-mesh for the density of states, spin-polarised): 47 s on 16 vCPUs (Intel Xeon)."]}}